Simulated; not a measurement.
{"formula": "Rb3AgTe2", "space_group": "R-3c", "property": "effective masses", "method": {"name": "r²SCAN+rVV10 without spin–orbit coupling or phonons, as the bare bands' conductivity masses, averaged over each edge's carriers at 300 K", "program": "The DFT code and BoltzTraP2 26.3.1", "known_error": "We have no test on bands as narrow as its holes', whose masses depend strongly on the functional, and whose real carriers often hop as small polarons, while in our tests the electrons' masses of 12 semiconductors were 8% off HSE06's."}, "notes": ["A carrier's mass is the harmonic mean over directions.", "The distance to the next band is the least at one k-point, among the states within 0.1 eV of the edge.", "Spin–orbit coupling on its heavy atoms can change the masses markedly.", "Coordinates of k are in the reciprocal axes of the conventional cell.", "The remaining notes are on the crystal's structure and ground state.", "r²SCAN+rVV10 puts Cu's and Ag's filled d levels too high, so such a compound's gap is typically 0.6 to 1.1 eV too narrow, and can close.", "With spin–orbit coupling a gap in r²SCAN+rVV10 is usually too narrow, so it needn't be nearer the real one than the gap without."], "values": {"electron_mass_mₑ": 0.33, "electron_masses_by_direction_mₑ": {"in the ab plane": 0.45, "along c": 0.22}, "electron_density_of_states_mass_mₑ": 0.35, "effective_density_of_conduction_states_at_300_K_per_cm3": 5.1e+18, "conduction_bottom_at": "Γ", "distance_to_the_next_conduction_band_eV": 0.88, "hole_mass_mₑ": 8.5, "hole_masses_by_direction_mₑ": {"in the ab plane": 18, "along c": 4.1}, "hole_density_of_states_mass_mₑ": 13, "effective_density_of_valence_states_at_300_K_per_cm3": 1.1e+21, "valence_top_at": "zone-boundary point k = (0, 0.5, 1)", "distance_to_the_next_valence_band_eV": 0.0}, "structure": {"cell": {"a": 9.766, "c": 19.964}, "sites": [["Rb", "18e", 0.2869, 0, 0.25], ["Ag", "6b", 0, 0, 0], ["Te", "12c", 0, 0, 0.1312]], "relaxed_in": "r²SCAN+rVV10", "starting_structure": "a guess, made by putting other elements into a known structure and scaling its cell"}, "ground_state": {"method": "r²SCAN+rVV10", "program": "dft", "energy_above_hull_meV_per_atom": 40, "magnetic_order": "none"}, "run_times": {"this_property": ["r²SCAN+rVV10 single point with band energies, 6 runs (12 atoms, 3×3×3 k-mesh): from 7 s (bands at 19 k-points) to 42 s (bands at 320 k-points) on 16 vCPUs, summing to 1.8 min.", "BoltzTraP2, band interpolation and Boltzmann transport (12 atoms, 7 bands, 339 irreducible k-points): 8 s on 4 vCPUs (Intel Xeon).", "Together these used 29 vCPU-minutes."]}}